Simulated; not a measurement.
{"material": "R-3m TlBiS₂(0001) on R-3c Al₂O₃(0001)", "family": "junctions of semiconductors and insulators", "design": {"substrate": "Al2O3", "film": "TlBiS2", "fit": 1}, "method": "One abrupt interface between two stoichiometric slabs in vacuum, at 0 K, with the film strained to the substrate. Indices are on the axes of each space group's standard setting. Each crystal was relaxed beforehand in r²SCAN+rVV10 in VASP. The learned potential PET-MAD ranked its faces and endings, and with D3 chose the arrangement, and but for magnetic metals and some other magnets set the film's thinning and inner displacements and each slab's far face, which DFT holds as they are. r²SCAN+rVV10 in our DFT code (PAW, 480 eV, dipole correction) relaxed up to 6 Å on each side of the interface, and the same atoms of each slab alone, for up to three pairs of endings. The values are those of the pair with the highest work of separation less the cost of its two cuts, which is the potential's less what the bare slabs gain in DFT. Band edges are those of the unstrained bulk crystals in HSE06, plus any spin–orbit shift, lined up by the atoms' potentials in each slab's middle, and followed to the interface along any field there. The spin–orbit shifts of TlBiS₂ are HSE06's own, on that build. They're how far the whole zone's edges move, against the mean potential, when the coupling is turned on.", "check_against_measurements": {"summary": "The valence offsets were compared with published measurements on 103 pairs, whatever face was measured, and the conduction offsets on 40, many of them derived from measured gaps. They were 0.91 and 0.93 eV off (root mean square). Half of the valence offsets were within 0.38 eV, but 19 missed by over 1 eV, and the worst by 3.9 eV. Sorted afterwards, those with a face that is said to be made neutral by a partly filled plane, or with a warning of a field, did no better than predicting no change, and those with a gap of over 6 eV were about 1.2 eV off. The work and the dipole are unchecked. About a fifth of the library was added after this comparison: most of its magnets, ordered alloys and semimetals, every crystal of over 24 atoms, and those with Pr, Nd or a noble gas.", "properties": {"valence offset": {"bar": "missed, with a mean error in a change of 0.92 eV, against a bar of 0.35 and 1.76 for predicting no change", "least_change_taken_as_resolved": "0.95 eV"}, "conduction offset": {"bar": "missed, with a mean error in a change of 0.70 eV, against a bar of 0.35 and 1.42 for predicting no change", "least_change_taken_as_resolved": "0.95 eV"}}}, "known_limit": "Our DFT code often warns that a k-mesh, which is shifted off Γ, lacks the crystal's symmetry. For 107 bulk crystals with that warning, the HSE06 gaps were within 0.1 eV of VASP's. Its effect on the slabs is untested.", "warnings": ["Nothing tests how far the two crystals would react in time, or whether this interface could be grown. Other faces, endings or oxygen contents can give very different values."], "caution": "Some of these results are doubtful; see the notes after them.", "substrate": {"formula": "Al2O3", "space_group": "R-3c", "lattice_lengths_A": [4.749, 4.749, 12.952], "face": "(0001)", "cells_in_the_ending": 1, "outer_planes_before_relaxing": "Al, O₃ at 0.8 Å, Al at 1.7 Å, Al at 2.2 Å", "on_the_relaxed_bare_face": "each element's outermost atom lies at a depth of 0.0 Å for Al and 0.2 Å for O", "hse06_gap_eV": 8.2, "r2scan_rvv10_gap_without_spin_orbit_coupling_eV": 7.18, "spin_orbit_coupling_included": false, "bare_ionisation_energy_eV": 7.6, "bare_electron_affinity_eV": -0.6}, "film": {"formula": "TlBiS2", "space_group": "R-3m", "lattice_lengths_A": [4.101, 4.101, 22.053], "face": "(0001)", "cells_in_the_ending": 2, "outer_planes_before_relaxing": "Tl, S₂ at 2.1 Å", "on_the_relaxed_bare_face": "each element's outermost atom lies at a depth of 0.0 Å for Tl, 1.8 Å for S and 3.3 Å for Bi", "note": "The lattice lengths are the unstrained crystal's, and the bare levels the strained film's.", "hse06_gap_eV": 0.23, "r2scan_rvv10_gap_without_spin_orbit_coupling_eV": 0.58, "spin_orbit_coupling_included": true, "bare_ionisation_energy_eV": 4.29, "bare_electron_affinity_eV": 4.05}, "fit": "4 cells of TlBiS₂(0001) on 3 of Al₂O₃(0001), with [11-20] along [10-10], in 58.6 Å² and 168 atoms; the film is strained by +0.3% and +0.3% in the plane and −0.3% along its normal", "values": {"valence_offset_eV": 3.25, "conduction_offset_eV": -4.71, "work_of_separation_J_per_m2": 0.58, "shortest_distance_across_A": 2.36, "interface_dipole_eV": -0.06, "alignment": "straddling (type I), with the lower conduction edge in TlBiS₂ and the higher valence edge in TlBiS₂"}, "standard_errors": {}, "definitions": {"valence_offset_eV": "The film's valence edge less the substrate's.", "conduction_offset_eV": "The film's conduction edge less the substrate's.", "work_of_separation_J_per_m2": "The energy to part the interface into two relaxed slabs, with the film still strained.", "shortest_distance_across_A": "The shortest distance between an atom of the substrate and one of the film.", "interface_dipole_eV": "How far joining raises the film's levels against the substrate's, from where a common vacuum level puts them."}, "search": ["the learned potential PET-MAD, with D3's dispersion, relaxed 32 placings, and has a work of separation of 0.59 J/m² for this one", "Al₂O₃ ends, before relaxing and in one cell of its face, in Al, O₃ at 0.8 Å, Al at 1.7 Å, Al at 2.2 Å", "TlBiS₂(0001) is made neutral by a partly filled outer plane, and ends, before relaxing and in 2 cells of its face, in Tl, S₂ at 2.1 Å"], "other_endings": [], "bonding": "shortest distance across 2.36 Å (S–Al, the film's atom first); contacts within 1.17 times their covalent radii and 0.7 Å of both atoms' shortest: S–Al 3.4 per nm² at 2.36–2.37 Å, Tl–O 1.7 per nm² at 2.42 Å", "structure": {"cell_A": [[0.0, 8.226, 0.0], [-7.124, -4.113, 0.0], [0.0, 0.0, 51.84]], "symbols": "Al O O O Al Al O O O Al Al O O O Al Al O O O Al Al O O O Al Al O O O Al Al O O O Al Al O O O Al Al O O O Al Al O O O Al Al O O O Al Al O O O Al Al O O O Al Al O O O Al Al O O O Al Al O O O Al Al O O O Al Al O O O Al Al O O O Al Al O O O Al Al O O O Al Al O O O Al Al O O O Al Al O O O Al Tl S S Bi Bi S S Tl Tl S S Bi Bi S S Tl Tl S S Bi Bi S S Tl Tl S S Bi Bi S S Tl Tl S S Bi Bi S S Tl Tl S S Bi Bi S S Tl", "substrate_atoms": 120, "positions_from_the_learned_potential_A": [[-4.75, 2.74, 6.63], [-3.95, 1.27, 6.82], [-3.87, 4.17, 6.82], [-1.68, 2.78, 6.82], [-2.37, 1.37, 7.71], [-7.12, 4.11, 7.97], [-3.11, 0.09, 8.97], [-0.9, 1.37, 8.97], [-3.11, 2.65, 8.97], [-4.75, 2.74, 9.85], [-2.37, 1.37, 10.3], [-4.02, 4.0, 11.15], [-6.2, 2.74, 11.15], [-4.02, 1.48, 11.15], [-2.37, 4.11, 11.99], [-4.75, 2.74, 12.47], [-3.1, 2.85, 13.31], [-5.67, 4.11, 13.31], [-0.73, 1.26, 13.31], [-2.37, 1.37, 14.14], [-4.75, 0.0, 14.63], [-1.65, 2.63, 15.47], [-3.83, 1.37, 15.47], [-1.65, 0.11, 15.47], [-4.75, 2.74, 16.3], [-2.37, 1.37, 16.79], [-5.48, 1.48, 17.62], [-3.29, 2.74, 17.62], [-5.48, 4.0, 17.62], [-2.34, 4.11, 18.5], [-4.75, 2.74, 18.8], [-4.03, 1.36, 19.85], [-3.92, 4.06, 19.86], [-1.65, 2.84, 19.79], [-2.33, 1.37, 20.83], [-4.76, -0.05, 21.11], [-3.14, 0.05, 21.92], [-0.87, 1.36, 21.98], [-3.14, 2.7, 21.9], [-4.79, 2.73, 21.28], [-7.12, -1.37, 6.63], [-6.32, -2.84, 6.82], [-6.25, 0.06, 6.82], [-4.05, -1.33, 6.82], [-4.75, 5.48, 7.71], [-2.37, 4.11, 7.97], [-5.49, 4.2, 8.97], [-3.27, 5.48, 8.97], [-5.49, -1.46, 8.97], [-7.12, -1.37, 9.85], [-4.75, -2.74, 10.3], [-6.4, -0.11, 11.15], [-1.45, 2.74, 11.15], [-6.4, -2.63, 11.15], [-4.75, -0.0, 11.99], [-7.12, -1.37, 12.47], [-5.48, -1.26, 13.31], [-0.92, 4.11, 13.31], [-3.1, 5.37, 13.31], [-4.75, 5.48, 14.14], [-7.12, 4.11, 14.63], [-4.02, -1.48, 15.47], [-6.2, -2.74, 15.47], [-4.02, 4.22, 15.47], [-0.0, 2.74, 16.3], [-4.75, 5.48, 16.79], [-0.73, 1.48, 17.62], [-5.67, -1.37, 17.62], [-0.73, 4.0, 17.62], [-4.77, -0.03, 18.49], [-0.0, 2.75, 18.98], [-6.39, -2.85, 19.78], [-6.21, 0.0, 19.8], [-4.03, -1.26, 19.79], [-4.78, -2.7, 20.81], [-0.05, 0.02, 21.13], [-5.54, 4.19, 21.88], [-3.24, 5.46, 21.96], [-5.49, -1.43, 21.98], [-7.12, -1.38, 22.61], [-2.37, -1.37, 6.63], [-1.57, 5.38, 6.82], [-1.5, 0.06, 6.82], [-6.43, 2.78, 6.82], [-7.12, 1.37, 7.71], [-4.75, -0.0, 7.97], [-0.74, 4.2, 8.97], [-5.65, 1.37, 8.97], [-0.74, 6.76, 8.97], [-2.37, 6.85, 9.85], [-0.0, 5.48, 10.3], [-1.65, -0.11, 11.15], [-3.83, -1.37, 11.15], [-1.65, 5.6, 11.15], [-0.0, 8.23, 11.99], [-2.37, 6.85, 12.47], [-0.73, 6.97, 13.31], [-3.29, -0.0, 13.31], [-5.48, 1.26, 13.31], [-0.0, 5.48, 14.14], [-2.37, 4.11, 14.63], [-6.4, 2.63, 15.47], [-1.45, 5.48, 15.47], [-6.4, 0.11, 15.47], [-2.37, 6.85, 16.3], [-7.12, 1.37, 16.79], [-3.1, 5.6, 17.62], [-0.92, 6.85, 17.62], [-3.1, -0.11, 17.62], [-0.01, 0.03, 18.49], [-2.37, 6.85, 18.98], [-1.65, 5.36, 19.81], [-1.44, 0.0, 19.79], [-6.28, 2.79, 19.88], [-0.02, 5.43, 20.91], [-2.34, 4.13, 21.14], [-0.79, 4.16, 22.02], [-5.58, 1.32, 21.94], [-0.73, 6.81, 21.95], [-2.35, 6.85, 22.59], [-3.73, 5.6, 45.21], [-1.5, 5.6, 43.31], [-4.91, 3.54, 43.37], [-6.17, -2.63, 41.78], [-2.6, 3.54, 41.79], [-3.89, 5.6, 40.2], [-0.16, 3.54, 40.23], [-4.99, 3.54, 38.11], [-1.42, 5.6, 38.11], [-2.61, 3.54, 36.01], [-6.17, -2.63, 36.01], [-0.24, 3.54, 34.44], [-3.8, 5.6, 34.44], [-4.99, 3.54, 32.88], [-1.42, 5.6, 32.88], [-6.17, -2.63, 30.78], [-2.61, 3.54, 30.78], [-3.86, 5.64, 28.74], [-0.21, 7.67, 28.86], [-1.54, 5.73, 27.0], [-4.99, 3.57, 27.38], [-6.85, -1.8, 24.89], [-2.58, 3.59, 25.85], [-4.69, 4.71, 24.1], [-3.73, 1.48, 45.21], [-1.5, 1.49, 43.31], [-4.91, -0.58, 43.37], [-6.17, 1.49, 41.78], [-2.6, -0.57, 41.79], [-3.89, 1.49, 40.2], [-0.16, 7.65, 40.23], [-4.99, -0.57, 38.11], [-1.42, 1.49, 38.11], [-2.61, -0.57, 36.01], [-6.17, 1.49, 36.01], [-0.24, 7.66, 34.44], [-3.8, 1.49, 34.44], [-4.99, -0.57, 32.88], [-1.42, 1.49, 32.88], [-6.17, 1.49, 30.78], [-2.61, -0.57, 30.78], [-3.84, 1.49, 28.52], [-0.15, 3.44, 28.45], [-1.44, 1.62, 27.02], [-5.3, -0.42, 26.62], [-6.35, 1.7, 25.6], [-2.61, -1.13, 24.92], [-3.73, 1.47, 24.03]], "relaxed_positions_A": [[-4.75, 2.74, 6.63], [-3.95, 1.27, 6.82], [-3.87, 4.17, 6.82], [-1.68, 2.78, 6.82], [-2.37, 1.37, 7.71], [-7.12, 4.11, 7.97], [-3.11, 0.09, 8.97], [-0.9, 1.37, 8.97], [-3.11, 2.65, 8.97], [-4.75, 2.74, 9.85], [-2.37, 1.37, 10.3], [-4.02, 4.0, 11.15], [-6.2, 2.74, 11.15], [-4.02, 1.48, 11.15], [-2.37, 4.11, 11.99], [-4.75, 2.74, 12.47], [-3.1, 2.85, 13.31], [-5.67, 4.11, 13.31], [-0.73, 1.26, 13.31], [-2.37, 1.37, 14.14], [-4.75, 0.0, 14.63], [-1.65, 2.63, 15.47], [-3.83, 1.37, 15.47], [-1.65, 0.11, 15.47], [-4.75, 2.74, 16.3], [-2.37, 1.37, 16.79], [-5.48, 1.48, 17.62], [-3.29, 2.74, 17.62], [-5.48, 4.0, 17.62], [-2.34, 4.11, 18.49], [-4.75, 2.74, 18.8], [-4.03, 1.36, 19.85], [-3.92, 4.06, 19.86], [-1.65, 2.84, 19.79], [-2.33, 1.37, 20.82], [-4.76, -0.05, 21.11], [-3.15, 0.05, 21.93], [-0.87, 1.36, 21.98], [-3.13, 2.7, 21.89], [-4.78, 2.73, 21.28], [-7.12, -1.37, 6.63], [-6.32, -2.84, 6.82], [-6.25, 0.06, 6.82], [-4.05, -1.33, 6.82], [-4.75, 5.48, 7.71], [-2.37, 4.11, 7.97], [-5.49, 4.2, 8.97], [-3.27, 5.48, 8.97], [-5.49, -1.46, 8.97], [-7.12, -1.37, 9.85], [-4.75, -2.74, 10.3], [-6.4, -0.11, 11.15], [-1.45, 2.74, 11.15], [-6.4, -2.63, 11.15], [-4.75, 0.0, 11.99], [-7.12, -1.37, 12.47], [-5.48, -1.26, 13.31], [-0.92, 4.11, 13.31], [-3.1, 5.37, 13.31], [-4.75, 5.48, 14.14], [-7.12, 4.11, 14.63], [-4.02, -1.48, 15.47], [-6.2, -2.74, 15.47], [-4.02, 4.22, 15.47], [0.0, 2.74, 16.3], [-4.75, 5.48, 16.79], [-0.73, 1.48, 17.62], [-5.67, -1.37, 17.62], [-0.73, 4.0, 17.62], [-4.77, -0.02, 18.48], [-0.0, 2.75, 18.97], [-6.39, -2.85, 19.78], [-6.21, 0.0, 19.8], [-4.03, -1.26, 19.79], [-4.78, -2.7, 20.81], [-0.05, 0.02, 21.13], [-5.54, 4.19, 21.89], [-3.24, 5.46, 21.97], [-5.49, -1.43, 21.98], [-7.12, -1.38, 22.6], [-2.37, -1.37, 6.63], [-1.57, 5.38, 6.82], [-1.5, 0.06, 6.82], [-6.43, 2.78, 6.82], [-7.12, 1.37, 7.71], [-4.75, -0.0, 7.97], [-0.74, 4.2, 8.97], [-5.65, 1.37, 8.97], [-0.74, 6.76, 8.97], [-2.37, 6.85, 9.85], [-0.0, 5.48, 10.3], [-1.65, -0.11, 11.15], [-3.83, -1.37, 11.15], [-1.65, 5.6, 11.15], [0.0, 8.23, 11.99], [-2.37, 6.85, 12.47], [-0.73, 6.97, 13.31], [-3.29, 0.0, 13.31], [-5.48, 1.26, 13.31], [0.0, 5.48, 14.14], [-2.37, 4.11, 14.63], [-6.4, 2.63, 15.47], [-1.45, 5.48, 15.47], [-6.4, 0.11, 15.47], [-2.37, 6.85, 16.3], [-7.12, 1.37, 16.79], [-3.1, 5.6, 17.62], [-0.92, 6.85, 17.62], [-3.1, -0.11, 17.62], [-0.01, 0.03, 18.49], [-2.37, 6.85, 18.97], [-1.65, 5.36, 19.81], [-1.45, 0.0, 19.79], [-6.28, 2.8, 19.89], [-0.02, 5.43, 20.91], [-2.34, 4.13, 21.13], [-0.79, 4.16, 22.01], [-5.58, 1.32, 21.94], [-0.74, 6.81, 21.94], [-2.35, 6.85, 22.59], [-3.74, 5.61, 45.22], [-1.51, 5.62, 43.32], [-4.92, 3.55, 43.37], [-6.18, -2.61, 41.78], [-2.61, 3.56, 41.8], [-3.9, 5.62, 40.21], [-0.17, 3.56, 40.24], [-5.0, 3.56, 38.12], [-1.44, 5.62, 38.12], [-2.62, 3.56, 36.02], [-6.19, -2.61, 36.02], [-0.25, 3.56, 34.45], [-3.81, 5.62, 34.45], [-5.0, 3.56, 32.89], [-1.44, 5.62, 32.89], [-6.19, -2.61, 30.79], [-2.62, 3.56, 30.79], [-3.87, 5.63, 28.77], [-0.19, 7.64, 28.89], [-1.53, 5.72, 27.03], [-4.99, 3.58, 27.36], [-6.85, -1.83, 24.9], [-2.57, 3.58, 25.87], [-4.68, 4.7, 24.09], [-3.74, 1.5, 45.22], [-1.51, 1.5, 43.32], [-4.92, -0.56, 43.37], [-6.18, 1.5, 41.78], [-2.61, -0.55, 41.8], [-3.9, 1.5, 40.21], [-0.17, 7.67, 40.24], [-5.0, -0.55, 38.12], [-1.44, 1.5, 38.12], [-2.62, -0.55, 36.02], [-6.19, 1.5, 36.02], [-0.25, 7.67, 34.45], [-3.81, 1.5, 34.45], [-5.0, -0.55, 32.89], [-1.44, 1.5, 32.89], [-6.19, 1.5, 30.79], [-2.62, -0.55, 30.79], [-3.85, 1.5, 28.52], [-0.16, 3.45, 28.47], [-1.45, 1.61, 27.06], [-5.3, -0.44, 26.63], [-6.36, 1.68, 25.61], [-2.61, -1.12, 24.93], [-3.72, 1.47, 24.02]], "largest_force_eV_per_A": 0.056}, "notes_on_the_results": {"warnings": ["TlBiS₂'s bare levels, and so the dipole, are those of its partly filled plane, and may be far from a real surface's. So may the line-up, where the crystals hardly bond.", "Spin–orbit coupling may close or invert TlBiS₂'s gap, so its edges may be out by a few tenths of an eV.", "The joined cell has rearranged, moving an atom of Al in Al₂O₃ by 1.5 Å and an atom of Tl in TlBiS₂ by 1.4 Å, and another search could end elsewhere.", "The comparison with measurements had no search of the whole zone, and took every spin–orbit shift from r²SCAN, so it doesn't test how the edges of TlBiS₂ are found here."]}, "run_times": ["structure search with the learned potential PET-MAD and D3 (168 atoms): 550 s on 16 vCPUs (AMD EPYC).", "r²SCAN+rVV10 potentials and edges of a bulk crystal in our DFT code, 2 runs (4 to 10 atoms): 7 to 8 s each on 16 vCPUs (AMD EPYC, Intel Xeon).", "HSE06 band edges of a bulk crystal in our DFT code, 2 runs (4 to 10 atoms): 9 to 20 s each on 16 vCPUs (Intel Xeon).", "r²SCAN+rVV10 relaxation of a slab in our DFT code, 3 runs (48 to 168 atoms): 37 to 140 s each on 16 vCPUs (AMD EPYC).", "r²SCAN+rVV10 single point of a slab in our DFT code, 3 runs (48 to 168 atoms): 31 to 230 s each on 16 vCPUs (AMD EPYC).", "HSE06 band edges of Al₂O₃, at listed points and over the zone, in our DFT code (10 atoms): 9 s on 16 vCPUs (AMD EPYC).", "HSE06 band edges of TlBiS₂, at listed points and over the zone, in our DFT code (4 atoms): 13 s on 16 vCPUs (AMD EPYC).", "HSE06 band edges of TlBiS₂ over the zone, without and with spin–orbit coupling, each started from r²SCAN, in our DFT code (4 atoms): 46 s on 16 vCPUs (Intel Xeon)."]}